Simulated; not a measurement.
{"property": "nucleation of a metal on a surface: a small cluster, flat against heaped", "metal": "Pd", "atoms": 5, "substrate": "W(110), with half a layer of O in threefold hollows (2×1)", "series": ["Pd clusters on W(110), with half a layer of O in threefold hollows (2×1), by the number of atoms", "Clusters of 5 atoms on W(110), with half a layer of O in threefold hollows (2×1), by the metal", "Clusters of 5 Pd atoms, by the substrate"], "slab": "The slab was cut from the bulk crystal, with 4 atomic layers. The lowest 2 are held at the bulk's places. Its cell has 72 atoms.", "method": "Plane-wave PAW DFT, with a dipole correction, a 3×3 k-mesh and 0.15 eV of Gaussian smearing, from which the energies are extrapolated to none. r²SCAN+rVV10 (cutoff 570 eV) chose the structures. RPBE (510 eV) and PBEsol (510 eV) relaxed those again wherever they give a value, with no wider search. All are on r²SCAN+rVV10's lattice. In the DFT code each final energy had a search for lower electronic states with collinear spins, which doesn't try every magnetic order. There is no spin–orbit, zero-point or thermal term, and no vibrations were calculated. The free atom is in each method's lowest state, which needn't be the real atom's.", "search": "The learned potentials PET-MAD-S v1.6.0 and PET-OMat-S v1.0.0 (with D3) and a third one relaxed 526 random, grown and altered starts, and any that split or came within 4.3 Å of its periodic image was dropped. r²SCAN+rVV10 at 450 eV on a 2×2 k-mesh shifted off Γ began to relax 25 of their low structures, and went on with 8, of which 5 had the full settings. A potential also chose some of the relaxations' steps, but every structure here ends on DFT's own forces (at most 0.06 eV/Å, or 0.08 in the other relaxed methods).", "definitions": "A cluster is heaped if an atom sits on top of others, or stands over 1.2 Å above one and clearly further from the slab, so an upright one counts. Any other is called flat, and can be tilted, puckered or even three-dimensional. Either may be a saddle. One under which a bond of the slab has parted counts apart, as reacted. Reactions, alloying and defects weren't searched for. But for their difference, the energies are of the lower of flat and heaped, and a positive binding is a gain.", "known_errors": "This method missed our own marks against measurements. In r²SCAN+rVV10, dimers' binding on metals had a median error of 47% (0.09 eV; always guessing the measured median gives 34%), too strong in 6 of 14, with the right sign in 10 of 11 changes over 0.1 eV. Lone atoms' binding, nearly all on metals, had a median error of 26% (0.53 eV; always guessing the measured median gives 15%), too strong in 21 of 26, with the right sign in 48 of 62 changes over 0.1 eV. Whether the flat cluster of six is the lower gave the observed wetting in 50 of 59 pairs, and wrongly said 'wets' in 9 and 'does not wet' in 0, while guessing that metals alone are wetted gets 50. No nitride, silica or passivated face was among these. A search of twice the effort from another seed, on 25 random pairs of this sort, ended over 0.1 eV lower for 8 of 129 structures and as much higher for 1 (by at most 1.2 eV, or 11% of that one's binding against free atoms). It found 6 forms that the first hadn't, and missed 3. With a denser mesh (and a metal one layer thicker) or a wider sheet, the binding per atom of 12 clusters of four against free atoms moved by at most 0.09 eV (2%). Heaped less flat moved by at most 0.11 eV (10% of its mean size), but for one case whose new search missed the lowest heap, by 2.0 eV.", "doubts": ["Bulk Pd is magnetic in r²SCAN+rVV10 and RPBE, which the real metal isn't.", "Some of these results are doubtful; see the notes after them."], "note": "Its flat form's atoms differ in height by 1.1 Å, so that form isn't a level layer.", "energies_eV": {"heaped less flat, for the whole cluster (positive if flat is lower)": {"r²SCAN+rVV10": 0.96, "PBEsol": 0.74}, "binding per atom, against lone adatoms": {"r²SCAN+rVV10": -0.27, "PBEsol": -0.28}, "binding of the last atom, against a lone adatom": {"r²SCAN+rVV10": -0.27, "PBEsol": -0.37}, "energy per atom over the bulk metal": {"r²SCAN+rVV10": 0.49, "PBEsol": 0.52}, "binding per atom, against free atoms": {"r²SCAN+rVV10": 3.95, "PBEsol": 3.92}, "binding against two clusters, of 3 and 2 atoms": {"r²SCAN+rVV10": -1.89, "PBEsol": -1.99}}, "agreement_on_the_sign": {"heaped less flat, for the whole cluster (positive if flat is lower)": "all 2 methods agree", "binding per atom, against lone adatoms": "all 2 methods agree"}, "changes_of_form": ["In RPBE the flat cluster fell apart."], "reacted_over_the_lowest_intact_in_r²SCAN+rVV10_eV": -2.81, "structures_in_r²SCAN+rVV10": {"surface_cell_ang": [[10.95, 0.0], [-3.65, 10.32]], "flat": {"shape": "three-dimensional", "raised_atoms": 0, "distances_between_neighbours_ang": [2.74, 2.75, 2.78, 2.81, 3.19], "each_atom's_nearest_in_the_slab_ang": ["W 2.63, W 2.66, W 2.66, O 2.90", "W 2.57, W 2.67, W 2.67, O 2.85, O 2.86", "O 2.10", "W 2.65, W 2.65, W 2.68, O 2.90, O 3.04", "W 2.60, W 2.62, W 2.65, O 2.87"], "heights_over_the_clean_slab's_highest_atom_but_H_ang": [0.92, 0.83, 1.93, 0.96, 0.85], "largest_move_of_a_slab_atom_but_H_ang": 0.14, "bader_charge_e": -1.07, "atoms'_Hirshfeld_moments_muB": [0.0, 0.0, 0.0, 0.0, 0.0], "moment_of_the_cell_muB": 0.0, "work_function_eV": 4.12, "binding_within_the_cluster_lifted_off_and_frozen_eV": 5.49, "binding_of_that_frozen_cluster_to_the_slab_eV": 14.27, "distance_to_its_periodic_image_ang": 5.4, "atoms_from_its_middle_ang": ["Pd 2.16 -1.71 -0.18", "Pd -3.31 -1.58 -0.27", "Pd -0.36 -1.11 0.84", "Pd 1.24 0.88 -0.14", "Pd 0.28 3.52 -0.25"], "nearest_slab_atoms_ang": ["O -0.59 -1.94 -1.08", "W -2.88 -0.08 -2.31", "W 0.77 5.08 -2.26", "W -0.99 2.34 -2.22", "W 2.61 -0.08 -2.19", "W 1.71 2.47 -2.21", "W 0.86 -2.83 -2.21", "W 3.51 -2.72 -2.24", "W -1.99 -2.73 -2.28", "W -4.63 -2.82 -2.23", "W -0.07 -0.21 -2.21", "O -6.04 -1.89 -1.06", "O -1.51 0.71 -1.06", "O -2.46 3.27 -1.08", "O 4.14 0.76 -1.04", "O 3.21 3.33 -1.06", "O 2.23 5.87 -1.05", "W -1.87 4.93 -2.21", "W -5.50 -0.23 -2.23"]}, "heaped": {"shape": "three-dimensional", "raised_atoms": 1, "distances_between_neighbours_ang": [2.53, 2.55, 2.58, 2.59, 2.74, 2.74, 3.17], "each_atom's_nearest_in_the_slab_ang": ["O 2.13", "W 2.50, W 2.68, O 2.78, W 2.78", "O 2.12", "O 3.56", "W 2.52, W 2.65, O 2.76, W 2.81"], "heights_over_the_clean_slab's_highest_atom_but_H_ang": [1.28, 0.85, 1.23, 2.88, 0.83], "largest_move_of_a_slab_atom_but_H_ang": 0.33, "bader_charge_e": -0.72, "atoms'_Hirshfeld_moments_muB": [0.0, 0.0, 0.0, 0.0, 0.0], "moment_of_the_cell_muB": 0.0, "work_function_eV": 4.52, "binding_within_the_cluster_lifted_off_and_frozen_eV": 8.55, "binding_of_that_frozen_cluster_to_the_slab_eV": 10.25, "distance_to_its_periodic_image_ang": 5.4, "atoms_from_its_middle_ang": ["Pd 1.40 -0.27 -0.13", "Pd -1.07 2.33 -0.57", "Pd -1.14 -0.38 -0.19", "Pd 0.07 1.22 1.46", "Pd 0.74 -2.90 -0.58"], "nearest_slab_atoms_ang": ["O -2.82 -0.91 -1.37", "O 3.12 -0.64 -1.32", "W -0.39 3.65 -2.58", "W 1.44 -1.50 -2.56", "O 2.09 1.95 -1.37", "W -0.34 -4.35 -2.52", "W -2.16 0.81 -2.48", "W -1.22 -1.76 -2.49", "W 0.52 0.97 -2.40", "O -1.84 -3.46 -1.40", "O -3.65 1.73 -1.39", "W 2.31 -4.18 -2.52", "W -3.03 3.42 -2.51", "O 1.09 4.48 -1.40", "O 3.77 -3.31 -1.40", "W 3.36 0.94 -2.61"]}, "reacted": {"shape": "planar", "distances_between_neighbours_ang": [2.69, 2.7, 2.73, 2.78, 2.8, 3.07, 3.18], "each_atom's_nearest_in_the_slab_ang": ["W 2.57, W 2.63, W 2.70", "W 2.62, W 2.67, W 2.68, O 2.98", "W 2.60, W 2.62, W 2.66, O 2.78", "W 2.65, W 2.67, W 2.71, O 3.04", "W 2.62, O 2.70, W 2.70, W 2.74, O 2.75"], "heights_over_the_clean_slab's_highest_atom_but_H_ang": [0.83, 0.9, 0.85, 0.96, 0.92], "slab_bonds_parted": {"O–W": 4}, "largest_move_of_a_slab_atom_but_H_ang": 3.09, "bader_charge_e": -1.52, "atoms'_Hirshfeld_moments_muB": [0.0, 0.0, 0.0, 0.0, 0.0], "moment_of_the_cell_muB": 0.0, "work_function_eV": 4.35, "distance_to_its_periodic_image_ang": 5.5, "atoms_from_its_middle_ang": ["Pd -0.98 -2.05 -0.06", "Pd 1.82 -2.07 0.01", "Pd -0.02 3.09 -0.04", "Pd 0.93 0.48 0.07", "Pd -1.76 0.56 0.02"], "nearest_slab_atoms_ang": ["W -0.36 -0.51 -2.02", "W -1.26 2.05 -2.07", "W 1.43 2.16 -2.01", "W 0.53 -3.16 -2.00", "W -2.32 -3.14 -2.05", "W 0.51 4.76 -2.04", "W 2.35 -0.40 -2.02", "W 3.21 -3.04 -2.06", "O -2.67 2.93 -0.88", "W -3.08 -0.60 -2.08", "O -4.36 0.35 -0.84", "O 4.67 -2.21 -0.86", "O 3.83 0.44 -0.86", "O 2.92 2.98 -0.83", "O 0.11 -4.84 -0.87", "O -2.56 -4.78 -0.83", "W -2.15 4.60 -2.03", "O 1.96 5.60 -0.86"]}}, "lone_adatom": {"binding_against_the_free_atom_eV": {"r²SCAN+rVV10": 4.22, "RPBE": 3.07, "PBEsol": 4.2}, "in_r²SCAN+rVV10": {"each_atom's_nearest_in_the_slab_ang": ["W 2.56, W 2.63, W 2.68, O 2.86"], "heights_over_the_clean_slab's_highest_atom_but_H_ang": [0.83], "largest_move_of_a_slab_atom_but_H_ang": 0.1, "bader_charge_e": -0.29, "atoms'_Hirshfeld_moments_muB": [0.0], "moment_of_the_cell_muB": 0.0, "work_function_eV": 4.75}}, "free_atom's_unpaired_electrons": {"r²SCAN+rVV10": 0.0, "RPBE": 0.0, "PBEsol": 0.0}, "bulk_metal_cohesive_energy_eV": {"r²SCAN+rVV10": 4.44, "RPBE": 3.09, "PBEsol": 4.44}, "clean_slab_in_r²SCAN+rVV10": {"work_function_eV": 5.13}, "other_runs": "Those of the lone adatom, the clean slab and the other references are in this pair's record of two atoms, and each smaller cluster's in its own.", "notes_on_the_results": {"doubts": ["With 4 and 5 Pd a learned potential gave a lower structure that came too near its periodic image, such as an endless chain, so a larger cell may hold a lower and longer shape.", "With 3, 4 and 5 Pd a reacted structure lies lower in r²SCAN+rVV10, so the intact ones that the energies use are only metastable."]}, "run_times": ["relaxations with a learned potential, and not DFT, 5 runs (77 atoms): 1 to 18 s each on one shared H100.", "search for a cluster's structures on the learned potential PET-MAD-S v1.6.0 (77 atoms): 629 s on 8 vCPUs (AMD EPYC).", "search for a cluster's structures on the learned potential PET-OMat-S v1.0.0 (77 atoms): 974 s on 8 vCPUs (AMD EPYC).", "r²SCAN+rVV10 points of a first look at a cluster, in the DFT code, 9 runs (77 atoms): 10 to 26 s each on one H100.", "r²SCAN+rVV10 points of a first look at a cluster (first steps chosen on PET-MAD-S v1.6.0, corrected to them), in the DFT code, 11 runs (77 atoms): 18 to 25 s each on one H100.", "r²SCAN+rVV10 points of a first look at a cluster (first steps chosen on PET-OMat-S v1.0.0, corrected to them), in the DFT code, 5 runs (77 atoms): 17 to 25 s each on one H100.", "r²SCAN+rVV10 points that relax a cluster (first steps chosen on PET-OMat-S v1.0.0, corrected to them), in the DFT code, 2 runs (77 atoms): 23 to 24 s each on one H100.", "r²SCAN+rVV10 points that relax a cluster (first steps chosen on PET-MAD-S v1.6.0, corrected to them), in the DFT code, 2 runs (77 atoms): 16 to 28 s each on one H100.", "r²SCAN+rVV10 points that relax a cluster, with the search for lower states, in the DFT code, 3 runs (77 atoms): 52 to 69 s each on one H100.", "r²SCAN+rVV10 points that relax a cluster, with the search for lower states (first steps chosen on PET-MAD-S v1.6.0, corrected to them), in the DFT code (77 atoms): 66 s on one H100.", "r²SCAN+rVV10 points that relax a cluster, with the search for lower states (first steps chosen on PET-OMat-S v1.0.0, corrected to them), in the DFT code (77 atoms): 79 s on one H100.", "RPBE points that relax a cluster, with the search for lower states, in the DFT code (77 atoms): 36 s on one H100.", "PBEsol points that relax a cluster, with the search for lower states, in the DFT code (77 atoms): 30 s on one H100.", "r²SCAN+rVV10 single points of a cluster lifted off its slab, with the search for lower states, in the DFT code, 2 runs (5 atoms): 14 to 15 s each on one H100.", "RPBE points that relax a cluster, with the search for lower states (first steps chosen on PET-MAD-S v1.6.0, corrected to them), in the DFT code (77 atoms): 48 s on one H100.", "PBEsol points that relax a cluster, with the search for lower states (first steps chosen on PET-MAD-S v1.6.0, corrected to them), in the DFT code (77 atoms): 44 s on one H100."]}